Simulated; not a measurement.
{"series": "Wet etching by OH⁻, with 2 further water molecules: Si(GeH₃)–GeH₃, with H or OH on the centre", "what_changes": "the number of OH groups on the centre", "about": "These values are gathered from the members' own records, and the series may have further members that aren't given here. A pair of members is compared in the methods that have both. The methods disagree on it if two put it in opposite orders, each by more than any stated margin, and it's otherwise too close to tell if one is within that margin. Signs are counted likewise. A percentage is null where the mean size is within the margin. Agreement between methods doesn't show that they're right.", "quantities": [{"quantity": "the free-energy barrier at 25 °C, in kJ/mol, as the largest rise from the separate reactants, their complex or an intermediate", "methods_and_checks": ["Each cluster is a free molecule, whose name gives the bond that breaks after a dash, or as atoms 1 and 2 of its SMILES, and one step's rate isn't a film's etch rate. The functionals' values are def2-TZVPD single points by PySCF 2.15.1, in SMD water unless another continuum is named, on B3LYP-D4's structures, which a learned potential proposed, and with B3LYP-D4's vibrations. Any CCSD(T) is Psi4 1.11's DLPNO, with MP2's correction to the basis limit and ωB97M-V's solvation. The separate reactants are the cluster alone, and the etchant with its waters, each at 1 mol/L but for water, which is pure. Every method's barrier is along the path whose top is the lowest found by ωB97M-V, though it may start from a minimum beside that path, and every method's highest free energy is on that same path, which needn't be the lowest by the other methods. These calculations missed their check against measurements. ωB97M-V's barriers are 13 kJ/mol (17%) off on average for molecules in water, and order 49 of 53 clearly different pairs rightly, but its differences are about as far off as the measured ones are large. Against films' etch rates it's 27 kJ/mol (30%) off for Si, Ge and their compounds, and 44 (54%) too low for metals' oxides. It orders only 24 of 35 clear pairs of films rightly, and wrongly makes nitride faster than silica in dilute HF, and Ge slower than Si in H₂O₂.", "Water's own path also runs in such a bath, so a barrier above water's doesn't mean that this etchant slows the step."], "members": [{"member": "SiH₂(GeH₃)–GeH₃", "note": "Associative.", "ωB97M-V": 41.3, "PBE0-D3(BJ)": 45.6, "r²SCAN-D4": 42.2, "LC-ωPBE-D3(BJ)": 51.3, "ωB97M-V in C-PCM": 34.9}, {"member": "Si(GeH₃)(OH)₂–GeH₃", "note": "Associative.", "ωB97M-V": 51.9, "PBE0-D3(BJ)": 58.6, "r²SCAN-D4": 55.7, "LC-ωPBE-D3(BJ)": 53.5, "ωB97M-V in C-PCM": 50.2}], "agreement": {"margin": 4.0, "all methods": {"on_each_member's_sign": {"agree": 2, "disagree": 0}, "on_each_pair's_order": {"agree": 0, "disagree": 0, "too_close_to_tell": 1}}, "PBE0-D3(BJ) against ωB97M-V": {"on_each_member's_sign": {"agree": 2, "disagree": 0}, "on_each_pair's_order": {"agree": 1, "disagree": 0}, "mean_difference": 5.5, "mean_absolute_difference_as_percent_of_the_mean_size": 11.8, "mean_absolute_difference_in_changes_between_members_as_percent_of_their_mean_size": 22.6}, "r²SCAN-D4 against ωB97M-V": {"on_each_member's_sign": {"agree": 2, "disagree": 0}, "on_each_pair's_order": {"agree": 1, "disagree": 0}, "mean_difference": 2.35, "mean_absolute_difference_as_percent_of_the_mean_size": 5.0, "mean_absolute_difference_in_changes_between_members_as_percent_of_their_mean_size": 27.4}, "LC-ωPBE-D3(BJ) against ωB97M-V": {"on_each_member's_sign": {"agree": 2, "disagree": 0}, "on_each_pair's_order": {"agree": 0, "disagree": 0, "too_close_to_tell": 1}, "mean_difference": 5.8, "mean_absolute_difference_as_percent_of_the_mean_size": 12.4, "mean_absolute_difference_in_changes_between_members_as_percent_of_their_mean_size": 79.2}, "ωB97M-V in C-PCM against ωB97M-V": {"on_each_member's_sign": {"agree": 2, "disagree": 0}, "on_each_pair's_order": {"agree": 1, "disagree": 0}, "mean_difference": -4.05, "mean_absolute_difference_as_percent_of_the_mean_size": 8.7, "mean_absolute_difference_in_changes_between_members_as_percent_of_their_mean_size": 44.3}}}, {"quantity": "the path's highest free energy above the separate reactants at 25 °C, in kJ/mol", "methods_and_checks": ["Each cluster is a free molecule, whose name gives the bond that breaks after a dash, or as atoms 1 and 2 of its SMILES, and one step's rate isn't a film's etch rate. The functionals' values are def2-TZVPD single points by PySCF 2.15.1, in SMD water unless another continuum is named, on B3LYP-D4's structures, which a learned potential proposed, and with B3LYP-D4's vibrations. Any CCSD(T) is Psi4 1.11's DLPNO, with MP2's correction to the basis limit and ωB97M-V's solvation. The separate reactants are the cluster alone, and the etchant with its waters, each at 1 mol/L but for water, which is pure. Every method's barrier is along the path whose top is the lowest found by ωB97M-V, though it may start from a minimum beside that path, and every method's highest free energy is on that same path, which needn't be the lowest by the other methods. These calculations missed their check against measurements. ωB97M-V's barriers are 13 kJ/mol (17%) off on average for molecules in water, and order 49 of 53 clearly different pairs rightly, but its differences are about as far off as the measured ones are large. Against films' etch rates it's 27 kJ/mol (30%) off for Si, Ge and their compounds, and 44 (54%) too low for metals' oxides. It orders only 24 of 35 clear pairs of films rightly, and wrongly makes nitride faster than silica in dilute HF, and Ge slower than Si in H₂O₂.", "Water's own path also runs in such a bath, so a barrier above water's doesn't mean that this etchant slows the step."], "members": [{"member": "SiH₂(GeH₃)–GeH₃", "ωB97M-V": 41.3, "PBE0-D3(BJ)": 45.6, "r²SCAN-D4": 42.2, "LC-ωPBE-D3(BJ)": 51.3, "ωB97M-V in C-PCM": 34.9}, {"member": "Si(GeH₃)(OH)₂–GeH₃", "ωB97M-V": 27.9, "PBE0-D3(BJ)": 31.7, "r²SCAN-D4": 24.8, "LC-ωPBE-D3(BJ)": 34.6, "ωB97M-V in C-PCM": 14.8}], "agreement": {"margin": 4.0, "all methods": {"on_each_member's_sign": {"agree": 2, "disagree": 0}, "on_each_pair's_order": {"agree": 1, "disagree": 0}}, "PBE0-D3(BJ) against ωB97M-V": {"on_each_member's_sign": {"agree": 2, "disagree": 0}, "on_each_pair's_order": {"agree": 1, "disagree": 0}, "mean_difference": 4.05, "mean_absolute_difference_as_percent_of_the_mean_size": 11.7, "mean_absolute_difference_in_changes_between_members_as_percent_of_their_mean_size": 3.7}, "r²SCAN-D4 against ωB97M-V": {"on_each_member's_sign": {"agree": 2, "disagree": 0}, "on_each_pair's_order": {"agree": 1, "disagree": 0}, "mean_difference": -1.1, "mean_absolute_difference_as_percent_of_the_mean_size": 5.8, "mean_absolute_difference_in_changes_between_members_as_percent_of_their_mean_size": 29.9}, "LC-ωPBE-D3(BJ) against ωB97M-V": {"on_each_member's_sign": {"agree": 2, "disagree": 0}, "on_each_pair's_order": {"agree": 1, "disagree": 0}, "mean_difference": 8.35, "mean_absolute_difference_as_percent_of_the_mean_size": 24.1, "mean_absolute_difference_in_changes_between_members_as_percent_of_their_mean_size": 24.6}, "ωB97M-V in C-PCM against ωB97M-V": {"on_each_member's_sign": {"agree": 2, "disagree": 0}, "on_each_pair's_order": {"agree": 1, "disagree": 0}, "mean_difference": -9.75, "mean_absolute_difference_as_percent_of_the_mean_size": 28.2, "mean_absolute_difference_in_changes_between_members_as_percent_of_their_mean_size": 50.0}}}]}